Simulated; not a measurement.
{"formula": "Rb3Tl3PbO8", "space_group": "R-3m", "property": "band gap", "method": {"name": "HSE06, without phonons or spin–orbit coupling, but for the values that name the coupling", "program": "dft", "known_error": "In our tests on 150 semiconductors to which it gave 1 to 4 eV, HSE06 missed the measured gap by 0.3 eV on average, and was up to about 1 eV too narrow in ionic ones."}, "notes": ["The change that spin–orbit coupling makes to the gap is from HSE06 made self-consistent with it.", "Coordinates of k are in the reciprocal axes of the conventional cell."], "structure": {"cell": {"a": 6.847, "c": 19.681}, "sites": [["Rb", "9d", 0.5, 0, 0.5], ["Tl", "9e", 0.5, 0, 0], ["Pb", "3a", 0, 0, 0], ["O", "6c", 0, 0, 0.2743], ["O", "18h", 0.1593, 0.8407, 0.0587]], "relaxed_in": "r²SCAN", "starting_structure": "a guess, made by putting other elements into another crystal's structure, and relaxing or resizing it with learned potentials"}, "values": {"band_gap_eV": 2.13, "gap_type": "indirect", "valence_top_at": "zone-boundary point k = (0, 0, 1.5)", "conduction_bottom_at": "Γ", "least_direct_gap_eV": 2.24, "least_direct_gap_at": "Γ", "band_gap_with_spin_orbit_eV": 2.12, "least_direct_gap_with_spin_orbit_eV": 2.2}, "ground_state": {"method": "r²SCAN", "program": "dft", "energy_above_hull_meV_per_atom": 1, "band_gap_eV": 1.33, "band_gap_with_spin_orbit_eV": 1.32, "magnetic_order": "none"}, "run_times": {"this_property": ["HSE06 single point (15 atoms, 4×4×4 k-mesh): 11 s on 16 vCPUs (AMD EPYC).", "HSE06 single point with band energies (15 atoms, 16 k-points, bands at 1 k-point): 7 s on 16 vCPUs (AMD EPYC).", "HSE06+SOC single point with band energies (15 atoms, 16 k-points, bands at 1 k-point): 94 s on 16 vCPUs (Intel Xeon).", "Together these used 30 vCPU-minutes."]}}